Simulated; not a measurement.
{"series": "Adsorption of SiH(NMe2)3 on layered materials", "what_changes": "the material", "about": "These values are gathered from the members' own records, and the series may have further members that aren't given here. A pair of members is compared in the methods that have both. The methods disagree on it if two put it in opposite orders, each by more than any stated margin, and it's otherwise too close to tell if one is within that margin. Signs are counted likewise. A percentage is null where the mean size is within the margin. Agreement between methods doesn't show that they're right.", "quantities": [{"quantity": "adsorption energy, in eV", "methods_and_checks": ["Plane-wave PAW DFT, with one adsorbate in a periodic slab's cell. A learned potential proposed the poses, r²SCAN+rVV10 relaxed the best, and the other functionals took its lowest structure, which they relaxed again on metals and left as it was elsewhere, so another form may be lower in them. Each value is for the lowest structure found in which the adsorbate stays whole, counted from the clean slab and the free adsorbate, and is negative for binding. A member that reacted in every start, or in effect in its lowest structure, is missing. Reactions weren't searched for and no barrier was calculated, so a member with no remark on a lower product may be only metastable too. Members can also differ in their cell, as each one's coverage shows, and unlike surfaces in their slab's thickness and in how fully they're ended."], "members": [{"member": "a free sheet of graphene", "note": "0.8 per nm²; no bond to the surface; its class is unchecked against measurements", "r²SCAN+rVV10": -0.57, "rev-vdW-DF2": -0.54, "RPBE-D3": -0.57}, {"member": "a free monolayer of h-BN", "note": "0.7 per nm²; no bond to the surface; its class is unchecked against measurements", "r²SCAN+rVV10": -0.55, "rev-vdW-DF2": -0.52, "RPBE-D3": -0.54, "HSE06-D3": -0.58, "ωB97M-V": -0.66}, {"member": "a free monolayer of MoS₂", "note": "0.7 per nm²; no bond to the surface; its class is unchecked against measurements", "r²SCAN+rVV10": -0.59, "rev-vdW-DF2": -0.59, "RPBE-D3": -0.68, "HSE06-D3": -0.89, "ωB97M-V": -0.74}, {"member": "a free monolayer of WS₂", "note": "0.7 per nm²; no bond to the surface; its class is unchecked against measurements", "r²SCAN+rVV10": -0.59, "rev-vdW-DF2": -0.58, "RPBE-D3": -0.7, "HSE06-D3": -0.92, "ωB97M-V": -0.73}, {"member": "a free monolayer of WSe₂", "note": "0.7 per nm²; no bond to the surface; its class is unchecked against measurements", "r²SCAN+rVV10": -0.6, "rev-vdW-DF2": -0.56, "RPBE-D3": -0.73, "HSE06-D3": -0.96, "ωB97M-V": -0.74}], "agreement": {"margin": 0.05, "all methods": {"on_each_member's_sign": {"agree": 5, "disagree": 0}, "on_each_pair's_order": {"agree": 0, "disagree": 0, "too_close_to_tell": 10}}, "rev-vdW-DF2 against r²SCAN+rVV10": {"on_each_member's_sign": {"agree": 5, "disagree": 0}, "on_each_pair's_order": {"agree": 0, "disagree": 0, "too_close_to_tell": 10}, "mean_difference": 0.022, "mean_absolute_difference_as_percent_of_the_mean_size": 3.8, "mean_absolute_difference_in_changes_between_members_as_percent_of_their_mean_size": null}, "RPBE-D3 against r²SCAN+rVV10": {"on_each_member's_sign": {"agree": 5, "disagree": 0}, "on_each_pair's_order": {"agree": 0, "disagree": 0, "too_close_to_tell": 10}, "mean_difference": -0.064, "mean_absolute_difference_as_percent_of_the_mean_size": 11.7, "mean_absolute_difference_in_changes_between_members_as_percent_of_their_mean_size": null}, "HSE06-D3 against r²SCAN+rVV10": {"on_each_member's_sign": {"agree": 4, "disagree": 0}, "on_each_pair's_order": {"agree": 0, "disagree": 0, "too_close_to_tell": 6}, "mean_difference": -0.255, "mean_absolute_difference_as_percent_of_the_mean_size": 43.8, "mean_absolute_difference_in_changes_between_members_as_percent_of_their_mean_size": null}, "ωB97M-V against r²SCAN+rVV10": {"on_each_member's_sign": {"agree": 4, "disagree": 0}, "on_each_pair's_order": {"agree": 0, "disagree": 0, "too_close_to_tell": 6}, "mean_difference": -0.135, "mean_absolute_difference_as_percent_of_the_mean_size": 23.2, "mean_absolute_difference_in_changes_between_members_as_percent_of_their_mean_size": null}}}]}